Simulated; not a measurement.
{"formula": "Ba2Ta2TeO10", "space_group": "Pbca", "property": "elastic stiffness", "method": {"name": "r²SCAN, from the stresses under strains of about 1% with the atoms relaxed, at 0 K", "program": "dft", "known_error": "In our tests of r²SCAN on semiconductors and insulators without moments, the bulk modulus was typically 6% from the measured one (167 crystals), and the shear modulus 4%, mostly too high (57)."}, "notes": ["The constants are the independent ones, in Voigt's notation, with x along a and y in the plane of a and b.", "The first three moduli are a polycrystal's, as Hill's means of Reuss's and Voigt's bounds, and they give the sound speeds and the Debye temperature. The hydrostatic bulk modulus is a single crystal's, in the limit of zero pressure. The minimum conductivity is Cahill's estimate of what vibrations alone would carry in the same solid fully disordered, at high temperature, and isn't the crystal's.", "An elastically stable crystal can still have unstable vibrations.", "The values leave out spin–orbit coupling.", "The remaining notes are on the crystal's structure and ground state.", "In a wide-gap oxide of Ti, V, Nb, Ta, Mo or W, the gap in r²SCAN is typically 0 to 15% below the measured edge of absorption, by our tests."], "structure": {"cell": {"a": 7.225, "b": 12.56, "c": 9.973}, "sites": [["Ba", "8c", 0.0132, 0.1424, 0.3899], ["Ta", "8c", 0.2031, 0.1042, 0.7546], ["Te", "4a", 0, 0, 0], ["O", "8c", 0.0552, 0.5829, 0.8305], ["O", "8c", 0.081, 0.1376, 0.9318], ["O", "8c", 0.122, 0.5541, 0.3461], ["O", "8c", 0.2199, 0.2421, 0.7045], ["O", "8c", 0.2327, 0.5151, 0.595]], "relaxed_in": "r²SCAN", "starting_structure": "a guess, made by putting other elements into another crystal's structure, and relaxing or resizing it with learned potentials"}, "values": {"bulk_modulus_GPa": 85.3, "shear_modulus_GPa": 49.0, "young_modulus_GPa": 123, "poisson_ratio": 0.26, "elastically_stable": true, "elastic_constants_GPa": {"C11": 213, "C12": 51.2, "C13": 54.3, "C22": 117, "C23": 50.8, "C33": 147, "C44": 35.4, "C55": 72.3, "C66": 41.8}, "density_g_per_cm3": 6.78, "hydrostatic_bulk_modulus_GPa": 82.9, "bulk_modulus_bounds_GPa": [82.9, 87.8], "shear_modulus_bounds_GPa": [46.8, 51.3], "universal_anisotropy_index": 0.54, "bulk_over_shear_modulus": 1.74, "young_moduli_along_x_y_z_GPa": [183, 93.7, 120], "linear_compressibilities_along_x_y_z_per_TPa": [2.28, 5.86, 3.92], "longitudinal_sound_speed_km_per_s": 4.71, "transverse_sound_speed_km_per_s": 2.69, "mean_sound_speed_km_per_s": 2.99, "debye_temperature_K": 360, "minimum_lattice_thermal_conductivity_W_per_m_K": 0.92}, "ground_state": {"method": "r²SCAN", "program": "dft", "energy_above_hull_meV_per_atom": 0, "magnetic_order": "none"}, "run_times": {"this_property": ["r²SCAN relaxation in a fixed cell for the elastic constants, 7 runs (60 atoms, 24 k-points): from 22 s (2 steps) to 2.2 min (6 steps) on 16 vCPUs (Intel Xeon), summing to 9.0 min."]}}